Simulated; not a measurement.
{"formula": "ZnSb2", "space_group": "P2_1/c", "property": "Seebeck coefficient against doping and temperature", "of": {"carriers": "electrons"}, "method": {"name": "Boltzmann equation at a constant relaxation time, on r²SCAN's bands with spin–orbit coupling and without rVV10", "program": "The DFT code and BoltzTraP2 26.3.1", "known_error": "In our tests on 18 doped crystals with gaps under 1 eV in r²SCAN, it missed 76 measured coefficients by 24 μV/K in the median, and nine in ten by under 100. Our checks add no k-points between the lines that a note describes, so a value can occasionally be off by several times what they show, above all where many bands cross near an edge, as in a supercell."}, "notes": ["Each mass is that of one parabolic band with as many electrons and the same conductivity or Seebeck coefficient. Those are of the electrons alone, and count the undoped crystal's own among them.", "The values without an axis are for grains of all orientations side by side. In so low a symmetry the axes are the conductivity's principal ones, which are found anew at each doping and temperature.", "While one sign of carrier conducts, the coefficient depends on how the relaxation time changes with energy, and not on its length. The second set of values has scattering in proportion to the density of states, which in doped crystals missed measurements by more, nearly always falling short, and sometimes had the wrong sign.", "Doping only moves the Fermi level in the static crystal's bands, which is crude at 10²¹ per cm³. Phonon drag and polarons are left out, and whether the crystal can be so doped or so heated isn't calculated.", "The remaining notes are on the crystal's structure and ground state.", "Without spin–orbit coupling, a narrow gap in r²SCAN+rVV10 of a compound of Sb, Te, Hg or Tl can be too wide as well as too narrow."], "caution": "Some of these results are doubtful; see the notes after them.", "structure": {"cell": {"a": 10.102, "b": 8.443, "c": 8.788, "beta": 102.55}, "sites": [["Zn", "4e", 0.0888, 0.2488, 0.397], ["Zn", "4e", 0.3857, 0.5993, 0.7217], ["Sb", "4e", 0.0509, 0.7461, 0.3879], ["Sb", "4e", 0.241, 0.5065, 0.9247], ["Sb", "4e", 0.2441, 0.5024, 0.4458], ["Sb", "4e", 0.398, 0.5849, 0.2235]], "relaxed_in": "r²SCAN+rVV10", "starting_structure": "a guess, made by putting other elements into another crystal's structure, and relaxing or resizing it with learned potentials"}, "values": {"net_doping_per_cm3": [1e+18, 1e+19, 1e+20, 1e+21], "seebeck_coefficient_microvolt_per_K": {"300 K": [-382, -223, -109, -32], "600 K": [-484, -356, -189, -62], "900 K": [-53, -345, -242, -88]}, "seebeck_coefficient_with_scattering_by_density_of_states_microvolt_per_K": {"300 K": [-227, -67, -21, -17], "600 K": [-353, -196, -65, -27], "900 K": [-30, -222, -119, -37]}, "seebeck_coefficient_by_axis_microvolt_per_K": {"best conducting": {"300 K": [-396, -236, -118, -33], "600 K": [-489, -370, -200, -61], "900 K": [-40, -348, -249, -83]}, "second": {"300 K": [-360, -202, -92, -20], "600 K": [-451, -327, -163, -55], "900 K": [5, -306, -219, -92]}, "third": {"300 K": [-363, -203, -83, -40], "600 K": [-504, -326, -163, -79], "900 K": [-311, -383, -231, -112]}}, "conductivity_over_relaxation_time_1e18_per_ohm_m_s": {"300 K": [0.13, 1.1, 8.5, 48], "600 K": [0.093, 0.83, 7.2, 45], "900 K": [0.41, 0.76, 6.0, 42]}, "conductivity_over_relaxation_time_by_axis_1e18_per_ohm_m_s": {"best conducting": {"300 K": [0.23, 2.1, 18, 110], "600 K": [0.19, 1.7, 15, 110], "900 K": [0.9, 1.6, 13, 96]}, "second": {"300 K": [0.09, 0.75, 4.7, 17], "600 K": [0.053, 0.47, 3.6, 16], "900 K": [0.22, 0.38, 2.8, 16]}, "third": {"300 K": [0.065, 0.55, 3.4, 13], "600 K": [0.037, 0.34, 2.6, 14], "900 K": [0.098, 0.26, 2.1, 14]}}, "undoped_seebeck_coefficient_microvolt_per_K": {"300 K": -34, "600 K": 29, "900 K": 21}, "undoped_seebeck_coefficient_with_scattering_by_density_of_states_microvolt_per_K": {"300 K": -630, "600 K": -107, "900 K": 26}, "undoped_seebeck_coefficient_by_axis_microvolt_per_K": {"best conducting": {"300 K": 115, "600 K": 70, "900 K": 35}, "second": {"300 K": -116, "600 K": 55, "900 K": 76}, "third": {"300 K": -878, "600 K": -433, "900 K": -264}}, "undoped_conductivity_over_relaxation_time_1e18_per_ohm_m_s": {"300 K": 7.6e-05, "600 K": 0.04, "900 K": 0.41}, "undoped_conductivity_over_relaxation_time_by_axis_1e18_per_ohm_m_s": {"best conducting": {"300 K": 0.00015, "600 K": 0.086, "900 K": 0.91}, "second": {"300 K": 5e-05, "600 K": 0.023, "900 K": 0.23}, "third": {"300 K": 2.2e-05, "600 K": 0.0091, "900 K": 0.088}}, "undoped_carriers_of_each_sign_per_cm3": {"300 K": 310000000000000.0, "600 K": 2.2e+17, "900 K": 2.8e+18}, "fermi_level_above_the_conduction_band_bottom_eV": {"300 K": [-0.03, 0.04, 0.14, 0.34], "600 K": [-0.16, -0.04, 0.1, 0.33], "900 K": [-0.24, -0.14, 0.04, 0.31]}, "conductivity_mass_in_electron_masses": {"300 K": [0.22, 0.25, 0.33, 0.59], "600 K": [0.33, 0.34, 0.39, 0.62], "900 K": [0.43, 0.43, 0.47, 0.67]}, "seebeck_mass_in_electron_masses": {"300 K": [0.42, 0.54, 0.86, 1.1], "600 K": [0.77, 0.8, 0.94, 1.1], "900 K": [0.94, 0.94, 0.99, 1.0]}, "highest_power_factor_over_relaxation_time_1e10_W_per_m_K2_s": {"300 K": 11, "600 K": 28, "900 K": 44}, "doping_at_that_power_factor_per_cm3": {"300 K": 2e+20, "600 K": 2e+20, "900 K": 3e+20}, "seebeck_coefficient_at_that_power_factor_microvolt_per_K": {"300 K": -90, "600 K": -138, "900 K": -158}, "with_a_coefficient_of_at_least_100_microvolt_per_K": {"highest_power_factor_over_relaxation_time_1e10_W_per_m_K2_s": {"300 K": 10}, "doping_at_that_power_factor_per_cm3": {"300 K": 1e+20}, "seebeck_coefficient_at_that_power_factor_microvolt_per_K": {"300 K": -100}}, "gap_of_these_bands_eV": 0.52}, "ground_state": {"method": "r²SCAN+rVV10", "program": "dft", "energy_above_hull_meV_per_atom": 0, "magnetic_order": "none"}, "notes_on_the_results": {"notes": ["The undoped crystal's own electrons and holes change the coefficient by 10 μV/K or more up to 10¹⁸ per cm³ at 600 K and up to 10¹⁹ at 900 K, and the second set's often at heavier doping and lower temperature too. Those values hang on the gap, and on giving electrons and holes the same relaxation time. r²SCAN usually makes a gap too narrow. HSE06 gives these bands a gap of 0.80 eV.", "The bands have a gap of 0.52 eV, against a gap of 0.57 eV without spin–orbit coupling.", "Within 0.3 eV of their bottom, the conduction bands have minima at Γ (one valley), at the zone-boundary point k = (0.5, 0.5, 0) (one valley, shared by 2 bands, 0.06 eV higher), at the zone-boundary point k = (0.5, 0, 0) (one valley, 0.17 eV higher), at the zone-boundary point k = (0.5, 0, 0) (one valley, 0.24 eV higher) and further off at other points. Here k is in the reciprocal axes of the conventional cell. Valleys with a barrier of under 15 meV between them count as one. Where two bands cross, the interpolation can make the crossing look like a valley.", "The sums count the calculated bands' states within 1.2 eV of the band edges, with BoltzTraP2's limit on the Fermi function's argument (fd._FD_XMAX) set to 60. For the second set, our script finds the mean squared velocity at each energy in bins of 0.005 meV, on up to eight randomly shifted k-meshes.", "BoltzTraP2 interpolated the bands from 1,069 k-points that symmetry leaves distinct, and misses further points near the edges by about 1 meV. The crystal's lattice planes lie up to 9.9 Å apart, so each k-point near a band edge was put on a line of 16 across the zone, at right angles to those planes. As a check, the sums were repeated with lines of half as many, and with a Fourier series that is smoother from one line to the next, each time with other random shifts. That changes the given tables of Seebeck coefficients and conductivities by 4% or less, with a coefficient's size taken as at least 86 μV/K and at most 500.", "The undoped values hang on the gap, and the coefficient above all on the assumption that electrons and holes have the same relaxation time. At 600 K the two sets disagree even in its sign, so the bands alone don't settle it. At 300 K they hold only for a perfect crystal, since a real one's defects can outnumber so few carriers.", "The highest power factor is sought among the dopings of 10¹⁷ to 10²¹ per cm³ that give the coefficient the carriers' own sign, and leave the Fermi level within 0.5 eV of the gap. At 300 K its coefficient is under 100 μV/K in size, so the carriers' own conduction of heat would leave a poor thermoelectric."]}, "run_times": {"this_property": ["r²SCAN single point (24 atoms, 18 k-points): 25 s on 4 vCPUs (AMD EPYC).", "r²SCAN single point (24 atoms, 60 k-points): 13 s on 16 vCPUs (AMD EPYC).", "r²SCAN single point with band energies, 3 runs (24 atoms, 36 k-points): from 15 s (bands at 8 k-points) to 45 s (bands at 76 k-points) on 16 vCPUs (AMD EPYC), summing to 91 s.", "r²SCAN+SOC single point with band energies, 5 runs (24 atoms, 30 k-points): from 38 s (bands at 22 k-points) to 2.6 min (bands at 80 k-points) on 16 vCPUs (AMD EPYC), summing to 8.9 min.", "r²SCAN+SOC single point with band energies, 7 runs (24 atoms, 30 k-points): from 3.3 min to 9.7 min (both of those: bands at 115 k-points) on 16 vCPUs (Intel Xeon), summing to 46 min.", "BoltzTraP2, band interpolation and Boltzmann transport, 3 runs (24 atoms, 16 bands): from 16 s to 32 s (both of those: 1,069 irreducible k-points) on 4 vCPUs (AMD EPYC), summing to 68 s.", "BoltzTraP2, band interpolation and search for valleys (24 atoms, 16 bands, 272 irreducible k-points): 5 s on 4 vCPUs (AMD EPYC).", "Together these used 15 vCPU-hours."]}}